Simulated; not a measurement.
{"formula": "PdV4S8", "space_group": "P6_3/mmc", "property": "magnetocrystalline anisotropy and orbital moments", "method": {"name": "r²SCAN with spin–orbit coupling, in the projected form, by second variation, summed by tetrahedra", "program": "dft", "known_error": "On 20 ferromagnetic metals in our tests, given their measured structures and orders, it had the measured easy direction for 16 and the anisotropy constant within a factor of two for 10, but another order can reverse its sign. r²SCAN has no unique form for spins that can tilt. On 60 random magnets with small cells, in the DFT code but with smearing, older PAW data and coarser k-meshes, the spin–orbit part in its multicollinear form, which we trust less, differed from the projected form's by a median of 21%, and had the other sign for 6. In the projected form, second variation came within 10% of self-consistent runs for 56 of the 58 of those that had both."}, "notes": ["The anisotropy is for 0 K, and includes the dipolar energy. We haven't tested the orbital moments against measurements.", "The remaining notes are on the crystal's structure and ground state.", "Without a U, r²SCAN can turn an insulating sulfide or selenide with moments into a metal, as r²SCAN did GaV₄S₈ in our tests, though most such metals had no gap in HSE06 either.", "r²SCAN can give a metal moments that are too large, or that the real one lacks, and can choose the wrong order."], "values": {"anisotropy_constant_MJ_per_m3": -0.087, "anisotropy_energy_meV_per_magnetic_atom": -0.12, "easy_plane_at_right_angles_to": "c", "direction_is_clear_of_the_k_point_error": true, "orbital_moments_μB": {"spins along c": {"V1": -0.006, "V2": -0.004}, "spins along a": {"V1": -0.008, "V2": -0.002}}}, "structure": {"cell": {"a": 6.419, "c": 12.128}, "sites": [["Pd", "2a", 0, 0, 0], ["V", "2b", 0, 0, 0.25], ["V", "6h", 0.4904, 0.9808, 0.25], ["S", "4f", "1/3", "2/3", 0.124], ["S", "12k", 0.1682, 0.3364, 0.6326]], "relaxed_in": "r²SCAN", "starting_structure": "a guess, made by putting other elements into a known structure and scaling its cell"}, "ground_state": {"method": "r²SCAN", "program": "dft", "energy_above_hull_meV_per_atom": 63, "magnetic_order": "antiferromagnetic"}, "notes_on_the_results": {"notes": ["In the calculated order, spins are opposed in all of the V1–V1 pairs at 6.06 Å and in none at 6.42 Å. An element's sites are numbered as they come in the structure. The real crystal's pattern can be another.", "Spin–orbit coupling is added to the collinear state by second variation. In r²SCAN the spin moments within atomic spheres are V1 ±0.73, V2 ±0.10 μB.", "The spins lie in the plane at right angles to c. Along c they cost 0.118 meV per magnetic atom more, so K = −0.087 MJ/m³, to within about 0.019 from the k-points and how they are summed.", "In meV per magnetic atom, the energy along a less that along c is made of −0.102 from spin–orbit coupling in second variation with smearing, −0.017 from removing the smearing and +0.000 from the dipolar fields between the atoms (without a sample's shape). Half the change in each element's spin–orbit energy is Pd −0.038, V −0.052, S −0.010. That splits what two elements cause together equally between them, and would add up to the first part if second order were exact.", "Orbital moments are means over a site's atoms, projected on orthogonalised (Löwdin) atomic orbitals, in second variation, and positive where parallel to the atom's spin.", "The dipolar part is summed over the spin density of the run without spin–orbit coupling. It leaves out each atom's field on itself, taking an atom to be all the points that lie nearest to it. With touching spheres as the atoms, it would be +0.001 meV per magnetic atom, in place of +0.000.", "In its projected form, r²SCAN sees the spin density only along the direction that is being tested, so a tilt of the spins away from that direction has no exchange field.", "The finest k-mesh has 864 points. The directions' energies are summed on it by tetrahedra, which have no smearing but converge more slowly with the k-mesh. The density, the spin and orbital moments and the elements' shares have a Gaussian smearing of 0.1 eV. The PAW data and the cutoff, of 429 eV, are the defaults of the DFT code.", "The remaining notes are on the crystal's structure and ground state.", "Another structure of this formula, one built by analogy in space group P-1, lies 32 meV per atom below the crystal."]}, "run_times": {"this_property": ["r²SCAN single point (26 atoms, 108 k-points, spin-polarised): 24 s on 8 vCPUs (Intel Xeon).", "NumPy and SciPy, dipolar sum over the spin density: 11 s on 8 vCPUs (Intel Xeon).", "r²SCAN single point with force-theorem magnetic anisotropy, continued from the converged state (26 atoms, 108 k-points, 864-point k-mesh for the non-self-consistent bands, spin-polarised): 2.8 min on 8 vCPUs (Intel Xeon).", "Together these used 27 vCPU-minutes."]}}